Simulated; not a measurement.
{"series": "Wet etching by OH⁻, with 6 further water molecules: MH₂ with two M′H₃ groups, one of which leaves", "what_changes": "the elements M and M′", "about": "These values are gathered from the members' own records, and the series may have further members that aren't given here. A pair of members is compared in the methods that have both. The methods disagree on it if two put it in opposite orders, each by more than any stated margin, and it's otherwise too close to tell if one is within that margin. Signs are counted likewise. A percentage is null where the mean size is within the margin. Agreement between methods doesn't show that they're right.", "quantities": [{"quantity": "the free-energy barrier at 25 °C, in kJ/mol, as the largest rise from the separate reactants, their complex or an intermediate", "methods_and_checks": ["Each cluster is a free molecule, whose name gives the bond that breaks after a dash, or as atoms 1 and 2 of its SMILES, and one step's rate isn't a film's etch rate. The functionals' values are def2-TZVPD single points by PySCF 2.15.1, in SMD water unless another continuum is named, on B3LYP-D4's structures, which a learned potential proposed, and with B3LYP-D4's vibrations. Any CCSD(T) is Psi4 1.11's DLPNO, with MP2's correction to the basis limit and ωB97M-V's solvation. The separate reactants are the cluster alone, and the etchant with its waters, each at 1 mol/L but for water, which is pure. Every method's barrier is along the path whose top is the lowest found by ωB97M-V, though it may start from a minimum beside that path, and every method's highest free energy is on that same path, which needn't be the lowest by the other methods. These calculations missed their check against measurements. ωB97M-V's barriers are 13 kJ/mol (17%) off on average for molecules in water, and order 49 of 53 clearly different pairs rightly, but its differences are about as far off as the measured ones are large. Against films' etch rates it's 27 kJ/mol (30%) off for Si, Ge and their compounds, and 44 (54%) too low for metals' oxides. It orders only 24 of 35 clear pairs of films rightly, and wrongly makes nitride faster than silica in dilute HF, and Ge slower than Si in H₂O₂.", "Water's own path also runs in such a bath, so a barrier above water's doesn't mean that this etchant slows the step."], "members": [{"member": "SiH₂(SiH₃)–SiH₃", "note": "Associative.", "ωB97M-V": 62.3, "PBE0-D3(BJ)": 64.5, "r²SCAN-D4": 65.9, "LC-ωPBE-D3(BJ)": 82.9, "ωB97M-V in C-PCM": 58.6}, {"member": "SiH₂(GeH₃)–GeH₃", "note": "Associative.", "ωB97M-V": 61.6, "PBE0-D3(BJ)": 62.4, "r²SCAN-D4": 58.4, "LC-ωPBE-D3(BJ)": 79.6, "ωB97M-V in C-PCM": 50.3}, {"member": "GeH₂(SiH₃)–SiH₃", "note": "Direct.", "ωB97M-V": 128.0, "PBE0-D3(BJ)": 126.5, "r²SCAN-D4": 131.5, "LC-ωPBE-D3(BJ)": 140.1, "ωB97M-V in C-PCM": 122.2}, {"member": "GeH₂(GeH₃)–GeH₃", "note": "Direct.", "ωB97M-V": 115.7, "PBE0-D3(BJ)": 109.0, "r²SCAN-D4": 103.8, "LC-ωPBE-D3(BJ)": 126.6, "ωB97M-V in C-PCM": 110.4}], "agreement": {"margin": 4.0, "all methods": {"on_each_member's_sign": {"agree": 4, "disagree": 0}, "on_each_pair's_order": {"agree": 5, "disagree": 0, "too_close_to_tell": 1}}, "PBE0-D3(BJ) against ωB97M-V": {"on_each_member's_sign": {"agree": 4, "disagree": 0}, "on_each_pair's_order": {"agree": 5, "disagree": 0, "too_close_to_tell": 1}, "mean_difference": -1.3, "mean_absolute_difference_as_percent_of_the_mean_size": 3.0, "mean_absolute_difference_in_changes_between_members_as_percent_of_their_mean_size": 11.5}, "r²SCAN-D4 against ωB97M-V": {"on_each_member's_sign": {"agree": 4, "disagree": 0}, "on_each_pair's_order": {"agree": 5, "disagree": 0, "too_close_to_tell": 1}, "mean_difference": -2.0, "mean_absolute_difference_as_percent_of_the_mean_size": 6.0, "mean_absolute_difference_in_changes_between_members_as_percent_of_their_mean_size": 21.1}, "LC-ωPBE-D3(BJ) against ωB97M-V": {"on_each_member's_sign": {"agree": 4, "disagree": 0}, "on_each_pair's_order": {"agree": 5, "disagree": 0, "too_close_to_tell": 1}, "mean_difference": 15.4, "mean_absolute_difference_as_percent_of_the_mean_size": 16.8, "mean_absolute_difference_in_changes_between_members_as_percent_of_their_mean_size": 13.9}, "ωB97M-V in C-PCM against ωB97M-V": {"on_each_member's_sign": {"agree": 4, "disagree": 0}, "on_each_pair's_order": {"agree": 5, "disagree": 0, "too_close_to_tell": 1}, "mean_difference": -6.52, "mean_absolute_difference_as_percent_of_the_mean_size": 7.1, "mean_absolute_difference_in_changes_between_members_as_percent_of_their_mean_size": 9.2}}}, {"quantity": "the path's highest free energy above the separate reactants at 25 °C, in kJ/mol", "methods_and_checks": ["Each cluster is a free molecule, whose name gives the bond that breaks after a dash, or as atoms 1 and 2 of its SMILES, and one step's rate isn't a film's etch rate. The functionals' values are def2-TZVPD single points by PySCF 2.15.1, in SMD water unless another continuum is named, on B3LYP-D4's structures, which a learned potential proposed, and with B3LYP-D4's vibrations. Any CCSD(T) is Psi4 1.11's DLPNO, with MP2's correction to the basis limit and ωB97M-V's solvation. The separate reactants are the cluster alone, and the etchant with its waters, each at 1 mol/L but for water, which is pure. Every method's barrier is along the path whose top is the lowest found by ωB97M-V, though it may start from a minimum beside that path, and every method's highest free energy is on that same path, which needn't be the lowest by the other methods. These calculations missed their check against measurements. ωB97M-V's barriers are 13 kJ/mol (17%) off on average for molecules in water, and order 49 of 53 clearly different pairs rightly, but its differences are about as far off as the measured ones are large. Against films' etch rates it's 27 kJ/mol (30%) off for Si, Ge and their compounds, and 44 (54%) too low for metals' oxides. It orders only 24 of 35 clear pairs of films rightly, and wrongly makes nitride faster than silica in dilute HF, and Ge slower than Si in H₂O₂.", "Water's own path also runs in such a bath, so a barrier above water's doesn't mean that this etchant slows the step."], "members": [{"member": "SiH₂(SiH₃)–SiH₃", "ωB97M-V": 62.3, "PBE0-D3(BJ)": 64.5, "r²SCAN-D4": 65.9, "LC-ωPBE-D3(BJ)": 82.9, "ωB97M-V in C-PCM": 58.6}, {"member": "SiH₂(GeH₃)–GeH₃", "ωB97M-V": 61.6, "PBE0-D3(BJ)": 62.4, "r²SCAN-D4": 58.4, "LC-ωPBE-D3(BJ)": 79.6, "ωB97M-V in C-PCM": 50.3}, {"member": "GeH₂(SiH₃)–SiH₃", "ωB97M-V": 128.0, "PBE0-D3(BJ)": 126.5, "r²SCAN-D4": 131.5, "LC-ωPBE-D3(BJ)": 140.1, "ωB97M-V in C-PCM": 122.2}, {"member": "GeH₂(GeH₃)–GeH₃", "ωB97M-V": 115.7, "PBE0-D3(BJ)": 109.0, "r²SCAN-D4": 103.8, "LC-ωPBE-D3(BJ)": 126.6, "ωB97M-V in C-PCM": 110.4}], "agreement": {"margin": 4.0, "all methods": {"on_each_member's_sign": {"agree": 4, "disagree": 0}, "on_each_pair's_order": {"agree": 5, "disagree": 0, "too_close_to_tell": 1}}, "PBE0-D3(BJ) against ωB97M-V": {"on_each_member's_sign": {"agree": 4, "disagree": 0}, "on_each_pair's_order": {"agree": 5, "disagree": 0, "too_close_to_tell": 1}, "mean_difference": -1.3, "mean_absolute_difference_as_percent_of_the_mean_size": 3.0, "mean_absolute_difference_in_changes_between_members_as_percent_of_their_mean_size": 11.5}, "r²SCAN-D4 against ωB97M-V": {"on_each_member's_sign": {"agree": 4, "disagree": 0}, "on_each_pair's_order": {"agree": 5, "disagree": 0, "too_close_to_tell": 1}, "mean_difference": -2.0, "mean_absolute_difference_as_percent_of_the_mean_size": 6.0, "mean_absolute_difference_in_changes_between_members_as_percent_of_their_mean_size": 21.1}, "LC-ωPBE-D3(BJ) against ωB97M-V": {"on_each_member's_sign": {"agree": 4, "disagree": 0}, "on_each_pair's_order": {"agree": 5, "disagree": 0, "too_close_to_tell": 1}, "mean_difference": 15.4, "mean_absolute_difference_as_percent_of_the_mean_size": 16.8, "mean_absolute_difference_in_changes_between_members_as_percent_of_their_mean_size": 13.9}, "ωB97M-V in C-PCM against ωB97M-V": {"on_each_member's_sign": {"agree": 4, "disagree": 0}, "on_each_pair's_order": {"agree": 5, "disagree": 0, "too_close_to_tell": 1}, "mean_difference": -6.52, "mean_absolute_difference_as_percent_of_the_mean_size": 7.1, "mean_absolute_difference_in_changes_between_members_as_percent_of_their_mean_size": 9.2}}}]}